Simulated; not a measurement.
{"series": "Solutes and the host's own atoms diffusing along the Σ13 (510)[001] symmetric tilt boundary of Al (fcc)", "what_changes": "the moving element", "about": "These values are gathered from the members' own records, and the series may have further members that aren't given here. A pair of members is compared in the methods that have both. The methods disagree on it if two put it in opposite orders, each by more than any stated margin, and it's otherwise too close to tell if one is within that margin. Signs are counted likewise. A percentage is null where the mean size is within the margin. Agreement between methods doesn't show that they're right.", "quantities": [{"quantity": "activation energy in the easiest direction, in eV", "methods_and_checks": ["r²SCAN forms and saddles in the DFT code, from a learned potential's search, with the other methods as single points on those structures, scaled to their own lattices. They're at 0 K, with one defect in a small periodic cell. Each activation energy counts from the lowest state in its own cell, so a boundary that binds the mover can have a higher one than the crystal and still carry more. H, B, C, N and O were made to travel only as interstitials. This sort missed its lab check, of activation energies in metals. Differences between guests in one metal were off by 0.41 eV, or 148% of their measured size. Differences between metals' self-diffusion were off by 0.50 eV, or 54% of their measured size. Most guests' measurements are of the triple product, which includes segregation, and were compared with the route's top over the guest in the perfect crystal. The median of three of our higher-energy boundaries stood for a polycrystal. Each was taken in its easiest direction, though a real polycrystal needs the harder ones too."], "members": [{"member": "H", "r²SCAN": 0.28, "PBEsol": 0.17, "RPBE": 0.21}, {"member": "Mg", "note": "For Mg as an interstitial, or on a site beside an interstitial Al atom, at the boundary: its highest hop along [001] moves 6 atoms at once, by 10.8 Å in all, in a cell only 10.2 Å wide, so its barrier may depend on that width.", "r²SCAN": 1.01, "PBEsol": 0.85, "RPBE": 0.83}, {"member": "Al's own atoms", "note": "For the Al interstitial, at the boundary: in this narrow cell it can travel through its periodic image, by a closed row of displaced atoms or by leaving a part of itself behind, which is no lone defect's route. Such forms, and the hops whose proposed paths do so, were set aside. ", "r²SCAN": 0.18, "PBEsol": 0.13, "RPBE": 0.12}, {"member": "Si", "r²SCAN": 0.41, "PBEsol": 0.32, "RPBE": 0.3}, {"member": "Ti", "note": "For Ti as an interstitial, or on a site beside an interstitial Al atom, at the boundary: its highest hop along [001] moves 6 atoms at once, by 9.9 Å in all, in a cell only 10.2 Å wide, so its barrier may depend on that width.", "r²SCAN": 1.26, "PBEsol": 1.2, "RPBE": 1.08}, {"member": "Cu", "r²SCAN": 0.49, "PBEsol": 0.42, "RPBE": 0.37}], "agreement": {"margin": 0.05, "all methods": {"on_each_member's_sign": {"agree": 6, "disagree": 0}, "on_each_pair's_order": {"agree": 14, "disagree": 0, "too_close_to_tell": 1}}, "PBEsol against r²SCAN": {"on_each_member's_sign": {"agree": 6, "disagree": 0}, "on_each_pair's_order": {"agree": 14, "disagree": 0, "too_close_to_tell": 1}, "mean_difference": -0.09, "mean_absolute_difference_as_percent_of_the_mean_size": 14.9, "mean_absolute_difference_in_changes_between_members_as_percent_of_their_mean_size": 9.4}, "RPBE against r²SCAN": {"on_each_member's_sign": {"agree": 6, "disagree": 0}, "on_each_pair's_order": {"agree": 15, "disagree": 0}, "mean_difference": -0.12, "mean_absolute_difference_as_percent_of_the_mean_size": 19.8, "mean_absolute_difference_in_changes_between_members_as_percent_of_their_mean_size": 12.3}}}, {"quantity": "segregation energy of the lowest state, in eV (negative where it's bound)", "methods_and_checks": [{"for": ["H", "Mg", "Si", "Cu"], "about": "r²SCAN forms and saddles in the DFT code, from a learned potential's search, with the other methods as single points on those structures, scaled to their own lattices. They're at 0 K, with one defect in a small periodic cell. Each activation energy counts from the lowest state in its own cell, so a boundary that binds the mover can have a higher one than the crystal and still carry more. H, B, C, N and O were made to travel only as interstitials. This sort missed its lab check, of activation energies in metals. Differences between guests in one metal were off by 0.41 eV, or 148% of their measured size. Differences between metals' self-diffusion were off by 0.50 eV, or 54% of their measured size. Most guests' measurements are of the triple product, which includes segregation, and were compared with the route's top over the guest in the perfect crystal. The median of three of our higher-energy boundaries stood for a polycrystal. Each was taken in its easiest direction, though a real polycrystal needs the harder ones too."}, {"for": ["Ti"], "about": "r²SCAN forms and saddles in the DFT code, from a learned potential's search, with the other methods as single points on those structures, scaled to their own lattices. They're at 0 K, with one defect in a small periodic cell. Each activation energy counts from the lowest state in its own cell, so a boundary that binds the mover can have a higher one than the crystal and still carry more. H, B, C, N and O were made to travel only as interstitials. This sort missed its lab check, of activation energies in metals. Differences between guests in one metal were off by 0.41 eV, or 148% of their measured size. Differences between metals' self-diffusion were off by 0.50 eV, or 54% of their measured size. Most guests' measurements are of the triple product, which includes segregation, and were compared with the route's top over the guest in the perfect crystal. The median of three of our higher-energy boundaries stood for a polycrystal. Each was taken in its easiest direction, though a real polycrystal needs the harder ones too. The perfect crystal's energy, from which a segregation energy counts, is corrected to a cell of 256 sites, by r²SCAN's change there, in every method. Ti in Al still feels its images in these cells. "}], "members": [{"member": "H", "r²SCAN": -0.47, "PBEsol": -0.32, "RPBE": -0.34}, {"member": "Mg", "note": "For Mg as an interstitial, or on a site beside an interstitial Al atom, at the boundary: its highest hop along [001] moves 6 atoms at once, by 10.8 Å in all, in a cell only 10.2 Å wide, so its barrier may depend on that width.", "r²SCAN": -0.63, "PBEsol": -0.55, "RPBE": -0.54}, {"member": "Si", "r²SCAN": -0.45, "PBEsol": -0.38, "RPBE": -0.36}, {"member": "Ti", "note": "For Ti as an interstitial, or on a site beside an interstitial Al atom, at the boundary: its highest hop along [001] moves 6 atoms at once, by 9.9 Å in all, in a cell only 10.2 Å wide, so its barrier may depend on that width.", "r²SCAN": -0.17, "PBEsol": -0.14, "RPBE": -0.12}, {"member": "Cu", "r²SCAN": -0.62, "PBEsol": -0.62, "RPBE": -0.51}], "agreement": {"margin": 0.05, "all methods": {"on_each_member's_sign": {"agree": 5, "disagree": 0}, "on_each_pair's_order": {"agree": 8, "disagree": 0, "too_close_to_tell": 2}}, "PBEsol against r²SCAN": {"on_each_member's_sign": {"agree": 5, "disagree": 0}, "on_each_pair's_order": {"agree": 8, "disagree": 0, "too_close_to_tell": 2}, "mean_difference": 0.066, "mean_absolute_difference_as_percent_of_the_mean_size": 14.1, "mean_absolute_difference_in_changes_between_members_as_percent_of_their_mean_size": 32.1}, "RPBE against r²SCAN": {"on_each_member's_sign": {"agree": 5, "disagree": 0}, "on_each_pair's_order": {"agree": 8, "disagree": 0, "too_close_to_tell": 2}, "mean_difference": 0.094, "mean_absolute_difference_as_percent_of_the_mean_size": 20.1, "mean_absolute_difference_in_changes_between_members_as_percent_of_their_mean_size": 16.5}}}, {"quantity": "activation energy in the easiest direction less the perfect crystal's, in eV", "methods_and_checks": ["r²SCAN forms and saddles in the DFT code, from a learned potential's search, with the other methods as single points on those structures, scaled to their own lattices. They're at 0 K, with one defect in a small periodic cell. Each activation energy counts from the lowest state in its own cell, so a boundary that binds the mover can have a higher one than the crystal and still carry more. H, B, C, N and O were made to travel only as interstitials. This sort missed its lab check, of activation energies in metals. Differences between guests in one metal were off by 0.41 eV, or 148% of their measured size. Differences between metals' self-diffusion were off by 0.50 eV, or 54% of their measured size. Most guests' measurements are of the triple product, which includes segregation, and were compared with the route's top over the guest in the perfect crystal. The median of three of our higher-energy boundaries stood for a polycrystal. Each was taken in its easiest direction, though a real polycrystal needs the harder ones too."], "members": [{"member": "H", "r²SCAN": 0.07, "PBEsol": -0.01, "RPBE": 0.04}, {"member": "Mg", "note": "For Mg as an interstitial, or on a site beside an interstitial Al atom, at the boundary: its highest hop along [001] moves 6 atoms at once, by 10.8 Å in all, in a cell only 10.2 Å wide, so its barrier may depend on that width.", "r²SCAN": -0.44, "PBEsol": -0.47, "RPBE": -0.35}, {"member": "Al's own atoms", "note": "For the Al interstitial, at the boundary: in this narrow cell it can travel through its periodic image, by a closed row of displaced atoms or by leaving a part of itself behind, which is no lone defect's route. Such forms, and the hops whose proposed paths do so, were set aside. ", "r²SCAN": -1.34, "PBEsol": -1.26, "RPBE": -1.12}, {"member": "Si", "r²SCAN": -0.94, "PBEsol": -0.96, "RPBE": -0.81}, {"member": "Ti", "note": "For Ti as an interstitial, or on a site beside an interstitial Al atom, at the boundary: its highest hop along [001] moves 6 atoms at once, by 9.9 Å in all, in a cell only 10.2 Å wide, so its barrier may depend on that width.", "r²SCAN": -1.06, "PBEsol": -1.06, "RPBE": -0.98}, {"member": "Cu", "r²SCAN": -0.9, "PBEsol": -0.92, "RPBE": -0.78}], "agreement": {"margin": 0.05, "all methods": {"on_each_member's_sign": {"agree": 5, "disagree": 0, "too_close_to_tell": 1}, "on_each_pair's_order": {"agree": 14, "disagree": 0, "too_close_to_tell": 1}}, "PBEsol against r²SCAN": {"on_each_member's_sign": {"agree": 5, "disagree": 0, "too_close_to_tell": 1}, "on_each_pair's_order": {"agree": 14, "disagree": 0, "too_close_to_tell": 1}, "mean_difference": -0.0117, "mean_absolute_difference_as_percent_of_the_mean_size": 4.8, "mean_absolute_difference_in_changes_between_members_as_percent_of_their_mean_size": 9.9}, "RPBE against r²SCAN": {"on_each_member's_sign": {"agree": 5, "disagree": 0, "too_close_to_tell": 1}, "on_each_pair's_order": {"agree": 14, "disagree": 0, "too_close_to_tell": 1}, "mean_difference": 0.102, "mean_absolute_difference_as_percent_of_the_mean_size": 14.1, "mean_absolute_difference_in_changes_between_members_as_percent_of_their_mean_size": 16.0}}}, {"quantity": "activation energy of that mover's dilute flux in the easiest direction less the perfect crystal's, in eV (with the segregation energy counted)", "methods_and_checks": [{"for": ["H", "Mg", "Si", "Cu"], "about": "r²SCAN forms and saddles in the DFT code, from a learned potential's search, with the other methods as single points on those structures, scaled to their own lattices. They're at 0 K, with one defect in a small periodic cell. Each activation energy counts from the lowest state in its own cell, so a boundary that binds the mover can have a higher one than the crystal and still carry more. H, B, C, N and O were made to travel only as interstitials. This sort missed its lab check, of activation energies in metals. Differences between guests in one metal were off by 0.41 eV, or 148% of their measured size. Differences between metals' self-diffusion were off by 0.50 eV, or 54% of their measured size. Most guests' measurements are of the triple product, which includes segregation, and were compared with the route's top over the guest in the perfect crystal. The median of three of our higher-energy boundaries stood for a polycrystal. Each was taken in its easiest direction, though a real polycrystal needs the harder ones too."}, {"for": ["Ti"], "about": "r²SCAN forms and saddles in the DFT code, from a learned potential's search, with the other methods as single points on those structures, scaled to their own lattices. They're at 0 K, with one defect in a small periodic cell. Each activation energy counts from the lowest state in its own cell, so a boundary that binds the mover can have a higher one than the crystal and still carry more. H, B, C, N and O were made to travel only as interstitials. This sort missed its lab check, of activation energies in metals. Differences between guests in one metal were off by 0.41 eV, or 148% of their measured size. Differences between metals' self-diffusion were off by 0.50 eV, or 54% of their measured size. Most guests' measurements are of the triple product, which includes segregation, and were compared with the route's top over the guest in the perfect crystal. The median of three of our higher-energy boundaries stood for a polycrystal. Each was taken in its easiest direction, though a real polycrystal needs the harder ones too. The perfect crystal's energy, from which a segregation energy counts, is corrected to a cell of 256 sites, by r²SCAN's change there, in every method. Ti in Al still feels its images in these cells. "}], "members": [{"member": "H", "r²SCAN": -0.4, "PBEsol": -0.32, "RPBE": -0.31}, {"member": "Mg", "note": "For Mg as an interstitial, or on a site beside an interstitial Al atom, at the boundary: its highest hop along [001] moves 6 atoms at once, by 10.8 Å in all, in a cell only 10.2 Å wide, so its barrier may depend on that width.", "r²SCAN": -1.07, "PBEsol": -1.02, "RPBE": -0.89}, {"member": "Si", "r²SCAN": -1.38, "PBEsol": -1.34, "RPBE": -1.17}, {"member": "Ti", "note": "For Ti as an interstitial, or on a site beside an interstitial Al atom, at the boundary: its highest hop along [001] moves 6 atoms at once, by 9.9 Å in all, in a cell only 10.2 Å wide, so its barrier may depend on that width.", "r²SCAN": -1.23, "PBEsol": -1.2, "RPBE": -1.09}, {"member": "Cu", "r²SCAN": -1.52, "PBEsol": -1.54, "RPBE": -1.28}], "agreement": {"margin": 0.05, "all methods": {"on_each_member's_sign": {"agree": 5, "disagree": 0}, "on_each_pair's_order": {"agree": 10, "disagree": 0}}, "PBEsol against r²SCAN": {"on_each_member's_sign": {"agree": 5, "disagree": 0}, "on_each_pair's_order": {"agree": 10, "disagree": 0}, "mean_difference": 0.036, "mean_absolute_difference_as_percent_of_the_mean_size": 3.9, "mean_absolute_difference_in_changes_between_members_as_percent_of_their_mean_size": 8.6}, "RPBE against r²SCAN": {"on_each_member's_sign": {"agree": 5, "disagree": 0}, "on_each_pair's_order": {"agree": 10, "disagree": 0}, "mean_difference": 0.172, "mean_absolute_difference_as_percent_of_the_mean_size": 15.4, "mean_absolute_difference_in_changes_between_members_as_percent_of_their_mean_size": 14.5}}}]}